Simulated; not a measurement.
{"formula": "BaSc2Ni9", "space_group": "R-3m", "property": "orbital make-up of the electronic states", "method": {"name": "r²SCAN, with Löwdin's projections of the states", "program": "our DFT code", "known_error": "In our tests on 61 crystals, our DFT code and VASP agreed within 0.05 eV on a centre and 1 point on a share nine times in ten, but another choice of orbitals often changes a share by 10 to 60% of itself, and typically moves a centre by 0.1 eV, or by 0.3 for an early metal's d and 0.7 for a metal's p."}, "notes": ["Our DFT code projects the states on free atoms' orbitals, made orthogonal by Löwdin's method, and our own script averages over energy, so counts and shares are approximate.", "A shell's centre is the mean energy of the middle 80% of its filled states, over all its element's atoms, and its marks are the means around their 10% and 90% points. Its count includes its share of the bonds, so a formally empty shell has one too.", "Energies are from the Fermi level, and states are counted down to −12 eV, or −17 for Ba 5p and Sc 3d. A shell may have gaps between its marks, so its centre is a mean and needn't be a level. Weight in a distant band can pull a mark far out, and the centre too.", "Densities of states are of both spins, and are converged to about 5%, except beside narrow peaks and in dips. Those at the Fermi level are averaged over about 0.1 eV, so beside a steep edge they take in its tail.", "The rest of the states lies in shells that aren't named, such as most elements' outer s, or in no orbital, as between the atoms. Most metals' empty p shells aren't projected on, so their neighbours' counts and shares take in part of that weight.", "The empty d shell of Ba is projected on for the shares, and not for the counts.", "The d shells of Ba and Sc are wide enough to take in part of the neighbours' states, so their weight in the filled states and at the Fermi level can be too high.", "These states are calculated without spin–orbit coupling, which would split Ba 5p."], "caution": "The crystal's structure or ground state is in some doubt; see the notes after the results.", "values": {"filled_shells": {"Ba 5p": {"electrons_per_atom": 5.9, "centre_eV": -12.85, "lower_mark_eV": -13.1, "upper_mark_eV": -10.2}, "Sc 3d": {"electrons_per_atom": 1.9, "centre_eV": -2.4, "lower_mark_eV": -4.3, "upper_mark_eV": -0.7}, "Ni 3d": {"electrons_per_atom": 8.9, "centre_eV": -1.88, "lower_mark_eV": -3.3, "upper_mark_eV": -0.6}}, "states_at_the_fermi_level_per_eV_per_atom": 0.85, "mean_states_per_eV_per_atom_in_ranges_from_the_fermi_level": {"−1.5 to 0 eV": 1.92, "−0.3 to 0 eV": 0.87, "0 to 0.3 eV": 0.79, "0 to 1.5 eV": 0.74}, "shares_at_the_fermi_level_percent": {"Ni 3d": 72, "Sc 3d": 8, "Ba 5d": 4, "the rest": 16}, "states_at_the_fermi_level_per_eV_per_atom_of_its_element": {"Ba 5d": 0.42, "Sc 3d": 0.41, "Ni 3d": 0.81}}, "structure": {"cell": {"a": 4.944, "c": 23.674}, "sites": [["Ba", "3a", 0, 0, 0], ["Sc", "6c", 0, 0, 0.1427], ["Ni", "3b", 0, 0, 0.5], ["Ni", "6c", 0, 0, 0.3329], ["Ni", "18h", 0.1645, 0.8355, 0.2464]], "relaxed_in": "r²SCAN", "starting_structure": "a guess, made by putting other elements into a known structure and scaling its cell"}, "ground_state": {"method": "r²SCAN", "program": "our DFT code", "energy_above_hull_meV_per_atom": 101, "magnetic_order": "ferromagnetic"}, "notes_on_the_results": {"notes": ["Within 1.5 eV of the Fermi level the density of states, per eV and atom and averaged over about 0.1 eV, is highest (2.92) at −1.00 eV. Within 1.5 eV of the Fermi level it is lowest (0.44) at +0.50 eV.", "The remaining notes are on the crystal's structure and ground state.", "DFT often gives a metal weak moments that the real one lacks, so this one's may not be real."]}, "run_times": {"this_property": ["Our DFT code, r²SCAN single point with density of states, 2 runs (12 atoms, 9×9×9 k-mesh, 16×16×16 k-mesh for the density of states, spin-polarised): 66 to 73 s each on 16 vCPUs (AMD EPYC).", "Of these, the runs added for the analysis of the shells (methods run: r²SCAN) used 19 vCPU-minutes.", "Of these, the runs added for the analysis of the Fermi level (methods run: r²SCAN) used 18 vCPU-minutes.", "A calculation may also rest on runs that weren't added for it."]}}